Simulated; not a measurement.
{"property": "segregation of a dopant, solute or vacancy to a planar fault", "host": "GaSb", "host_structure": "zinc-blende", "fault": "antiphase boundary on (1 1 0)", "guest": "C on a site of Ga, at a charge of +1", "series": ["Guests on sites of Ga at the antiphase boundary on (1 1 0) in zinc-blende GaSb"], "definition": "A segregation energy is that of the cell with the guest at a site, less that with it at the reference, 7.6 Å from the fault's middle. A negative one means that the fault binds the guest. The two elements change places across the boundary, so that as built like atoms bond, as many of each. The cell has a uniform background of opposite charge, and no free carriers. The record is for this charge alone, which needn't be the stable one.", "method": "r²SCAN in VASP 6.6.1, with plane waves and PAW, in a fixed periodic cell of 128 sites, in which the faults lie 17 Å apart and the guest 10.6 Å from its images. The learned potential PET-MAD, which knows no charge, relaxed 16 starts, with the guest or its neighbours pushed off each site. r²SCAN relaxed every atom, from each ideal site, shaken and without symmetry. It took the PAW files Sb_GW, Ga and C, and our own optimiser moved the atoms. Any Bader charges are critic2's, on VASP's grid, and any moments are within the PAW spheres. The plane waves had a cutoff of 500 eV, with Gaussian smearing of 0.01 eV, and energies are taken to zero width. The k-mesh was 2×2×1, shifted off Γ. Each final structure was run with and without spin, unless it had closed shells and a gap of over 0.4 eV, and the lower state kept. HSE06 and PBEsol repeated the main sites as single points on r²SCAN's structures, at 500 and 500 eV. The structures were scaled by 0.999 for PBEsol, which brings the pure host to that functional's own volume. HSE06 began from r²SCAN's spin, at the one k-point (¼, ¼, ¼) and with a coarser grid for the orbitals, and its energies add r²SCAN's change from those to its own mesh and grid. There is no spin–orbit coupling, and no vibration or temperature. Neighbours are listed out to 3.24 Å, or to 1.22 times the nearest one's distance if that is more. The clean fault's and the perfect crystal's values are from smaller cells, with their own meshes and cutoffs. VASP's warning BRMIX is harmless where it comes from starting a charged cell with neutral atoms' densities.", "known_errors": "No segregation energy has been checked against a measurement. Wider or longer cells moved ten guests' energies by 0.003 eV (3%) on average, and at most by 0.019. A search with about three times the starts, and harder shakes, changed one of 32 cases drawn at random by over 0.01 eV: an interstitial H, by 0.08. None of those guests had a lone pair. Any checks and tests that are quoted were made in another program, our DFT code, on like cells. On 33 cases in semiconductors, the two programs' segregation energies differed on average by 0.005 eV (2%) in r²SCAN and 0.004 (2%) in HSE06, and at most by 0.04 of 1.5 eV.", "doubts": ["Some of these results are doubtful; see the notes after them."], "segregation_energy_on_the_site_nearest_the_fault's_middle_eV": {"r2SCAN": -0.575, "HSE06": -0.584, "PBEsol": -0.503}, "agreement": "The methods agree on the sign. They span 0.081, or 15% of their mean size.", "sites": [{"height_ang": -0.99, "segregation_energy_eV": {"r2SCAN": -0.575, "HSE06": -0.584, "PBEsol": -0.503}, "r2SCAN": {"without_the_guest": {"neighbours_ang": "1 Ga at 2.433, 3 Sb at 2.671"}, "neighbours_ang": "1 Ga at 2.112, 2 Sb at 2.304, 1 Sb at 2.314", "move_off_the_site_ang": 0.07, "bader_charge_e": -1.1, "gap_on_a_mesh_that_misses_the_band_edges_eV": 0.54}}, {"height_ang": -3.27, "segregation_energy_eV": {"r2SCAN": -0.026, "HSE06": -0.019, "PBEsol": -0.018}, "r2SCAN": {"without_the_guest": {"neighbours_ang": "2 Sb at 2.652, 1 Sb at 2.658, 1 Sb at 2.670"}, "neighbours_ang": "3 Sb at 2.315, 1 Sb at 2.318", "move_off_the_site_ang": 0.05, "bader_charge_e": -1.1, "gap_on_a_mesh_that_misses_the_band_edges_eV": 0.44}}, {"height_ang": -5.43, "segregation_energy_eV": {"r2SCAN": -0.033}, "r2SCAN": {"without_the_guest": {"neighbours_ang": "4 Sb at 2.655"}, "neighbours_ang": "2 Sb at 2.312, 2 Sb at 2.320", "move_off_the_site_ang": 0.02, "bader_charge_e": -1.1, "gap_on_a_mesh_that_misses_the_band_edges_eV": 0.46}}, {"height_ang": -7.59, "role": "the reference", "stands_at_eV": 0.0, "r2SCAN": {"without_the_guest": {"neighbours_ang": "4 Sb at 2.656"}, "neighbours_ang": "2 Sb at 2.312, 2 Sb at 2.323", "move_off_the_site_ang": 0.03, "bader_charge_e": -1.1, "gap_on_a_mesh_that_misses_the_band_edges_eV": 0.48}}], "clean_fault_r2SCAN": {"energy_mJ_per_m2": 201, "expansion_along_the_normal_ang": 0.016, "volume_for_each_site_ang3": 28.86}, "perfect_crystal_r2SCAN": {"space_group": "F-43m (216)", "unstrained_cell_to_which_the_indices_refer": {"a_ang": 6.133, "b_ang": 6.133, "c_ang": 6.133, "alpha": 90.0, "beta": 90.0, "gamma": 90.0}, "bulk_modulus_at_fixed_shape_and_sites_GPa": 54, "unstrained_gap_on_its_own_denser_mesh_eV": 0.44}, "structures_r2SCAN": {"about": "The atoms are those nearest the guest, in Å from it, with z along the fault's normal.", "cell_ang": [[8.673, -6.133, 0.0], [8.673, 6.133, 0.0], [0.0, 0.0, 34.724]], "at_a_height_of_-0.99_ang": ["C 0.000 0.000 0.000", "Ga 0.000 -1.231 1.716", "Sb 1.909 1.285 -0.111", "Sb -1.910 1.286 -0.111", "Sb 0.000 -1.309 -1.908", "Sb 0.000 -0.037 4.158", "Sb -2.103 -2.933 2.135", "Sb 2.103 -2.933 2.135", "Ga -2.174 -2.945 -2.124", "Ga 2.173 -2.945 -2.125", "Ga -0.001 0.070 -4.261", "Ga 4.271 -0.130 0.072", "Ga -4.272 -0.130 0.072", "Sb 2.114 3.036 2.163", "Sb -2.114 3.036 2.163", "Ga 2.072 3.054 -2.199", "Ga -2.074 3.054 -2.199"], "at_the_reference": ["C 0.000 0.000 0.000", "Sb -0.003 -1.341 1.883", "Sb -0.003 -1.337 -1.887", "Sb -1.903 1.333 -0.002", "Sb 1.900 1.336 -0.001", "Ga -0.003 0.058 4.216", "Ga 2.079 2.991 2.146", "Ga -2.084 2.990 2.144", "Ga 2.080 2.995 -2.144", "Ga -0.002 0.044 -4.231", "Ga -2.085 2.995 -2.144", "Ga 2.154 -2.993 -2.084", "Ga 2.153 -2.995 2.081", "Ga -2.159 -2.994 2.081", "Ga -2.159 -2.993 -2.084", "Ga 4.255 -0.055 0.003", "Ga -4.260 -0.054 0.003"]}, "notes_on_the_results": {"doubts": ["The two farthest sites differ by 0.033 eV, or 6% of the largest energy near the fault, so the reference is that uncertain."]}, "run_times": ["r²SCAN relaxation of the perfect crystal, in VASP (2 atoms): 129 s on 16 vCPUs (AMD EPYC).", "a search of a boundary's structures on the learned potential PET-MAD (32 atoms): 47 s on 16 vCPUs (AMD EPYC).", "r²SCAN relaxation of a fault, with single points of it and of the perfect crystal, in VASP (32 atoms): 2,581 s on 32 vCPUs (AMD EPYC).", "a search of a guest's sites and forms on the learned potential PET-MAD (128 atoms): 41 s on 16 vCPUs (Intel Xeon).", "r²SCAN runs of the wide cell without a guest, in VASP, 2 runs (128 atoms): 620 to 2,312 s each on 32 vCPUs (AMD EPYC, Intel Xeon).", "r²SCAN relaxation and single point of a guest at one site, in VASP, 4 runs (128 atoms): 2,001 to 2,588 s each on 32 vCPUs (AMD EPYC, Intel Xeon).", "HSE06 single points on r²SCAN's structures, in VASP, 3 runs (128 atoms): 1,628 to 1,853 s each on 32 vCPUs (AMD EPYC).", "PBEsol search for the perfect crystal's volume, in VASP (2 atoms): 32 s on 16 vCPUs (AMD EPYC).", "PBEsol single points on r²SCAN's structures, in VASP, 3 runs (128 atoms): 337 to 1,421 s each on 32 vCPUs (AMD EPYC, Intel Xeon)."]}